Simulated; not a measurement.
{"formula": "Ba5LaO6", "space_group": "C2/m", "property": "orbital make-up of the electronic states", "method": {"name": "r²SCAN, with Löwdin's projections of the states", "program": "our DFT code", "known_error": "In our tests on 61 crystals, our DFT code and VASP agreed within 0.05 eV on a centre and 1 point on a share nine times in ten, but another choice of orbitals often changes a share by 10 to 60% of itself, and typically moves a centre by 0.1 eV, or by 0.3 for an early metal's d and 0.7 for a metal's p."}, "notes": ["Our DFT code projects the states on free atoms' orbitals, made orthogonal by Löwdin's method, and our own script averages over energy, so counts and shares are approximate.", "A shell's centre is the mean energy of the middle 80% of its filled states, over all its element's atoms, and its marks are the means around their 10% and 90% points. Its count includes its share of the bonds, so a formally empty shell has one too.", "What a shell has below the lowest energy that is counted, as in the 2s bands of N, O and F, is left out, so its count can be short.", "Energies are from the Fermi level, and states are counted down to −12 eV, or −17 for Ba 5p. A shell may have gaps between its marks, so its centre is a mean and needn't be a level. Weight in a distant band can pull a mark far out, and the centre too.", "Densities of states are of both spins, and are converged to about 5%, except beside narrow peaks and in dips. Those at the Fermi level are averaged over about 0.1 eV, so beside a steep edge they take in its tail.", "The rest of the states lies in shells that aren't named, such as most elements' outer s, or in no orbital, as between the atoms. Most metals' empty p shells aren't projected on, so their neighbours' counts and shares take in part of that weight.", "The empty d shell of Ba is projected on for the shares, and not for the counts.", "The d shells of Ba and La are wide enough to take in part of the neighbours' states, so their weight in the filled states and at the Fermi level can be too high.", "The f shell of La is empty in the free atom, so its count is mixed in from other states, and its weight in the filled states and at the Fermi level depends much on the projection.", "These states are calculated without spin–orbit coupling, which would split Ba 5p."], "values": {"filled_shells": {"Ba 5p": {"electrons_per_atom": 5.8, "centre_eV": -14.02, "lower_mark_eV": -14.6, "upper_mark_eV": -13.5}, "La 5d": {"electrons_per_atom": 1.4, "centre_eV": -4.27, "lower_mark_eV": -4.9, "upper_mark_eV": -1.4}, "La 4f": {"electrons_per_atom": 0.2, "centre_eV": -3.86, "lower_mark_eV": -4.5, "upper_mark_eV": -3.2}, "O 2p": {"electrons_per_atom": 5.2, "centre_eV": -4.12, "lower_mark_eV": -4.8, "upper_mark_eV": -3.5}}, "states_at_the_fermi_level_per_eV_per_atom": 0.18, "mean_states_per_eV_per_atom_in_ranges_from_the_fermi_level": {"−1.5 to 0 eV": 0.056, "−0.3 to 0 eV": 0.15, "0 to 0.3 eV": 0.22, "0 to 1.5 eV": 0.36}, "shares_at_the_fermi_level_percent": {"Ba 5d": 83, "La 5d": 9, "O 2p": 4, "La 4f": 1, "the rest": 3}, "states_at_the_fermi_level_per_eV_per_atom_of_its_element": {"Ba 5d": 0.37, "La 5d": 0.19, "La 4f": 0.031, "O 2p": 0.014}}, "structure": {"cell": {"a": 6.696, "b": 11.609, "c": 6.677, "beta": 109.42}, "sites": [["Ba", "2a", 0, 0, 0], ["Ba", "4g", 0, 0.3332, 0], ["Ba", "4h", 0, 0.1669, 0.5], ["La", "2d", 0, 0.5, 0.5], ["O", "4i", 0.2747, 0, 0.7366], ["O", "8j", 0.229, 0.3484, 0.7311]], "relaxed_in": "r²SCAN", "starting_structure": "a guess, made by putting other elements into another crystal's structure, and relaxing or resizing it with learned potentials"}, "ground_state": {"method": "r²SCAN", "program": "our DFT code", "energy_above_hull_meV_per_atom": 8, "magnetic_order": "none"}, "notes_on_the_results": {"notes": ["Within 1.5 eV of the Fermi level the density of states, per eV and atom and averaged over about 0.1 eV, is highest (0.62) at the upper end of that range. Unaveraged, it is under 0.002, as in a gap or a very light band, from about −3.14 to −0.69 eV.", "The remaining notes are on the crystal's structure and ground state.", "The ground state's Fermi level lies about 0.7 eV above a gap of about 2.4 eV, with 1 electron between them for every 12 atoms."]}, "run_times": {"this_property": ["Our DFT code, r²SCAN single point with density of states, 2 runs (12 atoms, 294 k-points, 1,584-point k-mesh for the density of states): 44 to 53 s each on 16 vCPUs (AMD EPYC).", "Of these, the runs added for the analysis of the shells (methods run: r²SCAN) used 14 vCPU-minutes.", "Of these, the runs added for the analysis of the Fermi level (methods run: r²SCAN) used 12 vCPU-minutes.", "A calculation may also rest on runs that weren't added for it."]}}